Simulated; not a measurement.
{"series": "Thermal ALD on Ni(111) with O2 and then NH3", "what_changes": "the metal's precursor", "about": "These values are gathered from the members' own records, and the series may have further members that aren't given here. A pair of members is compared in the methods that have both. The methods disagree on it if two put it in opposite orders, each by more than any stated margin, and it's otherwise too close to tell if one is within that margin. Signs are counted likewise. A percentage is null where the mean size is within the margin. Agreement between methods doesn't show that they're right.", "quantities": [{"quantity": "the lowest temperature at which the film grows, limited or not, in K", "methods_and_checks": ["Our own mean-field simulations of thermal ALD on one face of the film, every 25 °C from 50 to 650 °C, with rate constants from plane-wave DFT: rev-vdW-DF2's structures and vibrations, and each functional's single points. The model has only the film's own surface and buries free carbon only where a quantity says so, so it can miss the decomposition that ends a real window. It assumes that by-products never return, so that an uphill cycle can run, that a dose of Si or B limits itself, and that just one layer of a compound film can react in a cycle, and mixes freely. It also assumes that H and a co-reactant's own species don't crowd the precursor's, though in DFT's layers they do. Many windows rest on that, so a note gives rev-vdW-DF2's value with shared crowding where it differs. Each cycle has its own list of steps, whose choice can change a carbon-bearing precursor's growth hundreds of times, and decide whether there is any. A full layer can jam, since a step's products need their whole size in it, which can give a false lack of growth. Growth can be very sensitive to those sizes: making one residue 7% smaller cut one cycle's a hundredfold, and giving fragments that differ only in H their own sizes, in place of one, moved some onsets by over 200 K, in several functionals alike. Growth counts as the film's where it's near its composition, the precursor doesn't go on depositing with its residues, and no one foreign solid stays favoured, with over one atom a nm² of its foreign elements on the face, through all the doses (in unlimited growth, the precursor's) of the last cycle, or of most of the last ones where they swing. One usually is after some dose, so a real film may be impure. Growth doesn't count as self-limited where a longer dose of the precursor, or of a co-reactant with Al or Zn, was found to raise the deposit steeply, to several layers. All four functionals put every checked deposition from a halide, a carbonyl or RuO4 too far uphill, by about half of its enthalpy's mean size, so a lack of growth, or etching, may be false even where they agree. This model missed our pass mark against published processes (70% of each outcome right, and temperatures within 50 K, better than guessing their median and 75% in order). So did an earlier version, whose cases guided its changes. It ran at its own doses, on flat faces, and is fitted to no case, but wasn't built blind to any. Growth counted, self-limited or not, at any temperature that the paper tried, unless one foreign solid stayed favoured. The figures are rev-vdW-DF2's. Its new cases are too few for a pass. Of 6 processes that grew the metal, it grew it in 3, but all of those are just old cases with one more dose. In 6 that grew an oxide or a nitride, it grew no metal, but nothing else either. For 7 precursors, its temperatures of decomposition were a mean 219 K from the published ones (42% of the absolute temperature; +162 K with its sign), or 120 K (23%; +40 K) if their carbon can become graphite, against 85 K for guessing their median. Many of the published ones are only upper bounds, and one is disputed. On the old cases, which are no test of the changes, it grew the metal in 19 of the 24 that did (RPBE in 4, and rev-vdW-DF2 in 2 if every adsorbate crowds every other), and wrongly in 3 of the 11 that didn't. It was off by 78 K (16%; +58 K) in 18 lowest reported temperatures of growth, against 47 K for guessing, and by 267 K (50%; +255 K) in 8 of decomposition, or 126 K (24%; +37 K) with graphite, against 86 K. Temperatures outside 50 to 650 °C count as those ends, and without graphite 9 of the 15 precursors didn't decompose below 650 °C. Most of the processes that grew the metal burn the ligands of Ru, Rh or Ir, and none confirms the model's growth from a chloride, or of a silicide or an aluminide. The model also missed our pass mark on published processes for Co, Cu, Ni, Pt, W and four nitrides, with no silicide or aluminide among them. They were listed beforehand, but the model was then changed after runs on closely related cycles, and a few weren't calculated. In rev-vdW-DF2 it grew the metal in 13 of 15 that did (7 if every adsorbate crowds every other, and 4 in RPBE), though two of those were only a Cu precursor's own decomposition. The count stayed at 13 until more of nitrogen's steps were added, which made it 14, but that came after these results had been seen, so the gain is no test. It grew the metal in just 2 of 12 more that had been set aside as poorer tests. It grew a conducting nitride in 2 of 10 that did, and only from 450 °C. Of 28 that gave an oxide, another nitride or nothing, it wrongly grew the conductor in 11 (4 with that crowding), and nothing in 14. With O₂ or O₃ as the only co-reactant, all 12 processes of Co, Cu, Ni and W really gave oxides, but it gave the metal in 7. It was off by a mean 122 K (23% of the absolute temperature; +89 K with its sign) in 11 lowest reported temperatures of growth, most of all on the nitrides, against 79 K for guessing their median. In 11 temperatures of decomposition, many only bounds and none on Cu or Ni, it was off by 264 K (51%; +264 K), or 135 K (26%; +84 K) with graphite, against 66 K. Those figures count as 650 °C the 2 that didn't grow below that, and the 7 that didn't decompose (1 with graphite)."], "members": [{"member": "Ni(CH2CHCH2)2", "note": "None up to 923 K in RPBE. With shared crowding, none. The cycles already deposit from 448 K in r²SCAN+rVV10 (solid NiO), and only the favouring of that solid keeps this from counting. How much of it would form wasn't calculated. At 200 °C rev-vdW-DF2 favours solid C after Ni(CH2CHCH2)2, by 1.19 eV an atom; and NiO after O2, by 0.46 eV an atom; and NiO after NH3, by 0.22 eV an atom. The model keeps such atoms on top, for another dose to remove, so a real film may be less pure, or that solid. With no Hubbard U, rev-vdW-DF2 forms NiO from its elements with a static energy of -1.50 eV, 40% less in size than r²SCAN+rVV10's -2.51, so it may miss an oxide. The precursor's carbon has no sink in the model's main runs, so any that stays shuts the face, and limits the growth by assumption. A lack of deposition by the precursor alone, or a window's upper end, is therefore no sign that it's stable. In the other limit, if its carbon can also become graphite with no barrier, which may be too easy, the precursor alone first goes on depositing at 150 °C in rev-vdW-DF2. NiO leaves as fast as its vapour pressure in the model allows at 550 to 650 °C in RPBE. That rate is an upper bound, and the pressure can be several powers of ten off, so any etching, onset or end of growth there is unsure. Near or below the simulated amounts of O*, DFT's layers rebuild the face or react, so their saturation is unsure, and a real face may go on reacting.", "rev-vdW-DF2": 423.0, "r²SCAN+rVV10": 498.0, "optB88-vdW": 423.0}, {"member": "Ni(CH2CHCH2)Cp", "note": "None up to 923 K in RPBE. With shared crowding, 648 K. The cycles already deposit from 473 K in rev-vdW-DF2 (solid C), 473 K in r²SCAN+rVV10 (solid C) and 498 K in optB88-vdW (solid C), and only the favouring of that solid keeps this from counting. How much of it would form wasn't calculated. At 325 °C rev-vdW-DF2 favours solid C after Ni(CH2CHCH2)Cp, by 0.93 eV an atom; and NiO after O2, by 0.39 eV an atom. The model keeps such atoms on top, for another dose to remove, so a real film may be less pure, or that solid. With no Hubbard U, rev-vdW-DF2 forms NiO from its elements with a static energy of -1.50 eV, 40% less in size than r²SCAN+rVV10's -2.51, so it may miss an oxide. The precursor's carbon has no sink in the model's main runs, so any that stays shuts the face, and limits the growth by assumption. A lack of deposition by the precursor alone, or a window's upper end, is therefore no sign that it's stable. In the other limit, if its carbon can also become graphite with no barrier, which may be too easy, the precursor alone first goes on depositing at 300 °C in rev-vdW-DF2. NiO leaves as fast as its vapour pressure in the model allows at 550 to 650 °C in RPBE. That rate is an upper bound, and the pressure can be several powers of ten off, so any etching, onset or end of growth there is unsure. At 225 °C in r²SCAN+rVV10 the cycles don't settle, but swing, and their mean is given. Such swings need the model's uniform layer, and may not be real. Near or below the simulated amounts of O*, DFT's layers rebuild the face or react, so their saturation is unsure, and a real face may go on reacting.", "rev-vdW-DF2": 498.0, "r²SCAN+rVV10": 523.0, "optB88-vdW": 523.0}, {"member": "Ni(CO)4", "note": "Perhaps lower in rev-vdW-DF2, optB88-vdW and RPBE. With shared crowding, 498 K. The cycles already deposit from 323 K in r²SCAN+rVV10 (solid NiO), and only the favouring of that solid keeps this from counting. How much of it would form wasn't calculated. At 75 °C rev-vdW-DF2 favours solid NiO after O2, by 0.54 eV an atom; and NiO after NH3, by 0.37 eV an atom. The model keeps such atoms on top, for another dose to remove, so a real film may be less pure, or that solid. With no Hubbard U, rev-vdW-DF2 forms NiO from its elements with a static energy of -1.50 eV, 40% less in size than r²SCAN+rVV10's -2.51, so it may miss an oxide. The precursor's carbon has no sink in the model's main runs, so any that stays shuts the face, and limits the growth by assumption. A lack of deposition by the precursor alone, or a window's upper end, is therefore no sign that it's stable. In the other limit, if its carbon can also become graphite with no barrier, which may be too easy, the precursor alone first goes on depositing at 75 °C in rev-vdW-DF2. NiO leaves as fast as its vapour pressure in the model allows at 550 to 650 °C in RPBE. That rate is an upper bound, and the pressure can be several powers of ten off, so any etching, onset or end of growth there is unsure. Near or below the simulated amounts of O*, DFT's layers rebuild the face or react, so their saturation is unsure, and a real face may go on reacting.", "rev-vdW-DF2": 323.0, "optB88-vdW": 323.0, "RPBE": 323.0}, {"member": "Ni(EtCp)2", "note": "None up to 923 K in RPBE. With shared crowding, 648 K. The cycles already deposit from 423 K in rev-vdW-DF2 (solid C) and 398 K in r²SCAN+rVV10 (solid C), and only the favouring of that solid keeps this from counting. How much of it would form wasn't calculated. At 300 °C rev-vdW-DF2 favours solid C after Ni(EtCp)2, by 0.93 eV an atom; and NiO after O2, by 0.41 eV an atom; and NiO after NH3, by 0.06 eV an atom. The model keeps such atoms on top, for another dose to remove, so a real film may be less pure, or that solid. With no Hubbard U, rev-vdW-DF2 forms NiO from its elements with a static energy of -1.50 eV, 40% less in size than r²SCAN+rVV10's -2.51, so it may miss an oxide. The precursor's carbon has no sink in the model's main runs, so any that stays shuts the face, and limits the growth by assumption. A lack of deposition by the precursor alone, or a window's upper end, is therefore no sign that it's stable. In the other limit, if its carbon can also become graphite with no barrier, which may be too easy, the precursor alone first goes on depositing at 350 °C in rev-vdW-DF2. NiO leaves as fast as its vapour pressure in the model allows at 550 to 650 °C in RPBE. That rate is an upper bound, and the pressure can be several powers of ten off, so any etching, onset or end of growth there is unsure. Near or below the simulated amounts of O*, DFT's layers rebuild the face or react, so their saturation is unsure, and a real face may go on reacting.", "rev-vdW-DF2": 448.0, "r²SCAN+rVV10": 498.0, "optB88-vdW": 448.0}, {"member": "Ni(Me-amd)2", "note": "None up to 923 K in RPBE. With shared crowding, 673 K. The cycles already deposit from 423 K in optB88-vdW (solid NiO), and only the favouring of that solid keeps this from counting. How much of it would form wasn't calculated. At 275 °C rev-vdW-DF2 favours solid C after Ni(Me-amd)2, by 1.01 eV an atom; and NiO after O2, by 0.42 eV an atom; and NiO after NH3, by 0.14 eV an atom. The model keeps such atoms on top, for another dose to remove, so a real film may be less pure, or that solid. With no Hubbard U, rev-vdW-DF2 forms NiO from its elements with a static energy of -1.50 eV, 40% less in size than r²SCAN+rVV10's -2.51, so it may miss an oxide. The precursor's carbon has no sink in the model's main runs, so any that stays shuts the face, and limits the growth by assumption. A lack of deposition by the precursor alone, or a window's upper end, is therefore no sign that it's stable. In the other limit, if its carbon can also become graphite with no barrier, which may be too easy, the precursor alone first goes on depositing at 300 °C in rev-vdW-DF2. NiO leaves as fast as its vapour pressure in the model allows at 550 to 650 °C in RPBE. That rate is an upper bound, and the pressure can be several powers of ten off, so any etching, onset or end of growth there is unsure. Near or below the simulated amounts of CN* and O*, DFT's layers rebuild the face or react, so their saturation is unsure, and a real face may go on reacting.", "rev-vdW-DF2": 423.0, "r²SCAN+rVV10": 548.0, "optB88-vdW": 448.0}, {"member": "Ni(acac)2", "note": "None up to 923 K in RPBE. With shared crowding, 573 K. The cycles already deposit from 448 K in r²SCAN+rVV10 (solid NiO), and only the favouring of that solid keeps this from counting. How much of it would form wasn't calculated. At 300 °C rev-vdW-DF2 favours solid C after Ni(acac)2, by 0.96 eV an atom; and NiO after O2, by 0.41 eV an atom; and NiO after NH3, by 0.06 eV an atom. The model keeps such atoms on top, for another dose to remove, so a real film may be less pure, or that solid. With no Hubbard U, rev-vdW-DF2 forms NiO from its elements with a static energy of -1.50 eV, 40% less in size than r²SCAN+rVV10's -2.51, so it may miss an oxide. The precursor's carbon has no sink in the model's main runs, so any that stays shuts the face, and limits the growth by assumption. A lack of deposition by the precursor alone, or a window's upper end, is therefore no sign that it's stable. In the other limit, if its carbon can also become graphite with no barrier, which may be too easy, the precursor alone first goes on depositing at 225 °C in rev-vdW-DF2. NiO leaves as fast as its vapour pressure in the model allows at 550 to 650 °C in RPBE. That rate is an upper bound, and the pressure can be several powers of ten off, so any etching, onset or end of growth there is unsure. Near or below the simulated amounts of O*, DFT's layers rebuild the face or react, so their saturation is unsure, and a real face may go on reacting.", "rev-vdW-DF2": 448.0, "r²SCAN+rVV10": 473.0, "optB88-vdW": 448.0}, {"member": "Ni(dmap)2", "note": "None up to 923 K in optB88-vdW and RPBE. With shared crowding, none. The cycles already deposit from 473 K in r²SCAN+rVV10 (solid NiO) and 573 K in optB88-vdW (solid C), and only the favouring of that solid keeps this from counting. How much of it would form wasn't calculated. At 250 °C rev-vdW-DF2 favours solid C after Ni(dmap)2, by 0.86 eV an atom; and NiO after O2, by 0.43 eV an atom; and NiO after NH3, by 0.16 eV an atom. The model keeps such atoms on top, for another dose to remove, so a real film may be less pure, or that solid. With no Hubbard U, rev-vdW-DF2 forms NiO from its elements with a static energy of -1.50 eV, 40% less in size than r²SCAN+rVV10's -2.51, so it may miss an oxide. The precursor's carbon has no sink in the model's main runs, so any that stays shuts the face, and limits the growth by assumption. A lack of deposition by the precursor alone, or a window's upper end, is therefore no sign that it's stable. In the other limit, if its carbon can also become graphite with no barrier, which may be too easy, the precursor alone first goes on depositing at 150 °C in rev-vdW-DF2. NiO leaves as fast as its vapour pressure in the model allows at 550 to 650 °C in RPBE. That rate is an upper bound, and the pressure can be several powers of ten off, so any etching, onset or end of growth there is unsure. Near or below the simulated amounts of O*, DFT's layers rebuild the face or react, so their saturation is unsure, and a real face may go on reacting.", "rev-vdW-DF2": 523.0, "r²SCAN+rVV10": 498.0}, {"member": "Ni(iPr-dad)2", "note": "None up to 923 K in RPBE. With shared crowding, 573 K. The cycles already deposit from 473 K in rev-vdW-DF2 (solid C), 498 K in r²SCAN+rVV10 (solid C) and 498 K in optB88-vdW (solid C), and only the favouring of that solid keeps this from counting. How much of it would form wasn't calculated. At 325 °C rev-vdW-DF2 favours solid C after Ni(iPr-dad)2, by 0.90 eV an atom; and NiO after O2, by 0.39 eV an atom; and Ni3N (which is unstable to its elements at 300 °C, and so stands for an impure film) after NH3, by 0.08 eV an atom. The model keeps such atoms on top, for another dose to remove, so a real film may be less pure, or that solid. With no Hubbard U, rev-vdW-DF2 forms NiO from its elements with a static energy of -1.50 eV, 40% less in size than r²SCAN+rVV10's -2.51, so it may miss an oxide. The precursor's carbon has no sink in the model's main runs, so any that stays shuts the face, and limits the growth by assumption. A lack of deposition by the precursor alone, or a window's upper end, is therefore no sign that it's stable. In the other limit, if its carbon can also become graphite with no barrier, which may be too easy, the precursor alone first goes on depositing at 200 °C in rev-vdW-DF2. NiO leaves as fast as its vapour pressure in the model allows at 550 to 650 °C in RPBE. That rate is an upper bound, and the pressure can be several powers of ten off, so any etching, onset or end of growth there is unsure. Near or below the simulated amounts of O*, DFT's layers rebuild the face or react, so their saturation is unsure, and a real face may go on reacting.", "rev-vdW-DF2": 523.0, "r²SCAN+rVV10": 523.0, "optB88-vdW": 523.0}, {"member": "Ni(tmeda)Cl2", "note": "With shared crowding, 673 K. The cycles already deposit from 523 K in r²SCAN+rVV10 (solid C) and 548 K in optB88-vdW (solid Ni3N), and only the favouring of that solid keeps this from counting. How much of it would form wasn't calculated. At 350 °C rev-vdW-DF2 favours solid NiO after O2, by 0.38 eV an atom; and Ni3N (which is unstable to its elements at 300 °C, and so stands for an impure film) after NH3, by 0.05 eV an atom. The model keeps such atoms on top, for another dose to remove, so a real film may be less pure, or that solid. With no Hubbard U, rev-vdW-DF2 forms NiO from its elements with a static energy of -1.50 eV, 40% less in size than r²SCAN+rVV10's -2.51, so it may miss an oxide. The precursor's carbon has no sink in the model's main runs, so any that stays shuts the face, and limits the growth by assumption. A lack of deposition by the precursor alone, or a window's upper end, is therefore no sign that it's stable. In the other limit, if its carbon can also become graphite with no barrier, which may be too easy, the precursor alone first goes on depositing at 500 °C in rev-vdW-DF2. NiO leaves as fast as its vapour pressure in the model allows at 550 to 650 °C in RPBE. That rate is an upper bound, and the pressure can be several powers of ten off, so any etching, onset or end of growth there is unsure. Each functional takes free Ni(tmeda)Cl2 at its own lowest spin, with 0 unpaired electrons in rev-vdW-DF2, but 2 in r²SCAN+rVV10 and 2 in RPBE. On the face they all began from rev-vdW-DF2's spin, so one that favours another may bind it too weakly, by up to several tenths of an eV. Near or below the simulated amounts of N*, DFT's layers rebuild the face or react, so their saturation is unsure, and a real face may go on reacting.", "rev-vdW-DF2": 573.0, "r²SCAN+rVV10": 548.0, "optB88-vdW": 573.0, "RPBE": 673.0}, {"member": "NiCl2", "note": "None up to 923 K in RPBE. With shared crowding, 773 K. The cycles already deposit from 473 K in rev-vdW-DF2 (solid Ni3N), 448 K in r²SCAN+rVV10 (solid NiO) and 473 K in optB88-vdW (solid NiO), and only the favouring of that solid keeps this from counting. How much of it would form wasn't calculated. At 325 °C rev-vdW-DF2 favours solid NiO after NiCl2, by 0.10 eV an atom; and NiO after O2, by 0.39 eV an atom; and Ni3N (which is unstable to its elements at 300 °C, and so stands for an impure film) after NH3, by 0.06 eV an atom. The model keeps such atoms on top, for another dose to remove, so a real film may be less pure, or that solid. For this halide the functionals may err downhill. rev-vdW-DF2's enthalpy of NiCl2(g) → Ni(s) + Cl2(g) at 25 °C is 0.29 eV, 63% under CCSD(T)'s 0.78 (which uses the metal's measured sublimation), and optB88-vdW's is near it. So their growth, above all by the precursor alone, may be false or begin too cold. With no Hubbard U, rev-vdW-DF2 forms NiO from its elements with a static energy of -1.50 eV, 40% less in size than r²SCAN+rVV10's -2.51, so it may miss an oxide. NiO leaves as fast as its vapour pressure in the model allows at 550 to 650 °C in RPBE. That rate is an upper bound, and the pressure can be several powers of ten off, so any etching, onset or end of growth there is unsure. In rev-vdW-DF2 NiCl2's dose is over 10,000 times its vapour pressure at 50 to 275 °C, so it would probably just condense there. The model doesn't let it, so any growth there may be false. Near or below the simulated amounts of N* and O*, DFT's layers rebuild the face or react, so their saturation is unsure, and a real face may go on reacting.", "rev-vdW-DF2": 548.0, "r²SCAN+rVV10": 498.0, "optB88-vdW": 573.0}, {"member": "NiCp(NO)", "note": "With shared crowding, 648 K. The cycles already deposit from 498 K in r²SCAN+rVV10 (solid C) and 473 K in RPBE (solid C), and only the favouring of that solid keeps this from counting. How much of it would form wasn't calculated. At 325 °C rev-vdW-DF2 favours solid C after NiCp(NO), by 1.11 eV an atom; and NiO after O2, by 0.39 eV an atom. The model keeps such atoms on top, for another dose to remove, so a real film may be less pure, or that solid. With no Hubbard U, rev-vdW-DF2 forms NiO from its elements with a static energy of -1.50 eV, 40% less in size than r²SCAN+rVV10's -2.51, so it may miss an oxide. The precursor's carbon has no sink in the model's main runs, so any that stays shuts the face, and limits the growth by assumption. A lack of deposition by the precursor alone, or a window's upper end, is therefore no sign that it's stable. In the other limit, if its carbon can also become graphite with no barrier, which may be too easy, the precursor alone first goes on depositing at 300 °C in rev-vdW-DF2. NiO leaves as fast as its vapour pressure in the model allows at 550 to 650 °C in RPBE. That rate is an upper bound, and the pressure can be several powers of ten off, so any etching, onset or end of growth there is unsure. At 200 °C in r²SCAN+rVV10, where no growth is given, Ni starts to deposit within 200 more cycles, though perhaps not as the pure film. A functional was run so long at one temperature at most, so growth may start late at others too. Near or below the simulated amounts of O*, DFT's layers rebuild the face or react, so their saturation is unsure, and a real face may go on reacting.", "rev-vdW-DF2": 523.0, "r²SCAN+rVV10": 548.0, "optB88-vdW": 523.0, "RPBE": 523.0}, {"member": "NiCp2", "note": "None up to 923 K in RPBE. Perhaps lower in rev-vdW-DF2. With shared crowding, 648 K. How much of it would form wasn't calculated. At 300 °C rev-vdW-DF2 favours solid C after NiCp2, by 0.99 eV an atom; and NiO after O2, by 0.41 eV an atom; and NiO after NH3, by 0.06 eV an atom. The model keeps such atoms on top, for another dose to remove, so a real film may be less pure, or that solid. With no Hubbard U, rev-vdW-DF2 forms NiO from its elements with a static energy of -1.50 eV, 40% less in size than r²SCAN+rVV10's -2.51, so it may miss an oxide. The precursor's carbon has no sink in the model's main runs, so any that stays shuts the face, and limits the growth by assumption. A lack of deposition by the precursor alone, or a window's upper end, is therefore no sign that it's stable. In the other limit, if its carbon can also become graphite with no barrier, which may be too easy, the precursor alone first goes on depositing at 275 °C in rev-vdW-DF2. NiO leaves as fast as its vapour pressure in the model allows at 550 to 650 °C in RPBE. That rate is an upper bound, and the pressure can be several powers of ten off, so any etching, onset or end of growth there is unsure. At 225 °C in optB88-vdW the cycles don't settle, but swing, and their mean is given. Such swings need the model's uniform layer, and may not be real. Near or below the simulated amounts of O*, DFT's layers rebuild the face or react, so their saturation is unsure, and a real face may go on reacting.", "rev-vdW-DF2": 323.0, "r²SCAN+rVV10": 523.0, "optB88-vdW": 348.0}]}, {"quantity": "the lowest temperature at which the precursor by itself goes on depositing its metal, or a carbide, nitride, oxide or phosphide of it, in K", "methods_and_checks": ["Our own mean-field simulations of thermal ALD on one face of the film, every 25 °C from 50 to 650 °C, with rate constants from plane-wave DFT: rev-vdW-DF2's structures and vibrations, and each functional's single points. The model has only the film's own surface and buries free carbon only where a quantity says so, so it can miss the decomposition that ends a real window. It assumes that by-products never return, so that an uphill cycle can run, that a dose of Si or B limits itself, and that just one layer of a compound film can react in a cycle, and mixes freely. It also assumes that H and a co-reactant's own species don't crowd the precursor's, though in DFT's layers they do. Many windows rest on that, so a note gives rev-vdW-DF2's value with shared crowding where it differs. Each cycle has its own list of steps, whose choice can change a carbon-bearing precursor's growth hundreds of times, and decide whether there is any. A full layer can jam, since a step's products need their whole size in it, which can give a false lack of growth. Growth can be very sensitive to those sizes: making one residue 7% smaller cut one cycle's a hundredfold, and giving fragments that differ only in H their own sizes, in place of one, moved some onsets by over 200 K, in several functionals alike. Growth counts as the film's where it's near its composition, the precursor doesn't go on depositing with its residues, and no one foreign solid stays favoured, with over one atom a nm² of its foreign elements on the face, through all the doses (in unlimited growth, the precursor's) of the last cycle, or of most of the last ones where they swing. One usually is after some dose, so a real film may be impure. Growth doesn't count as self-limited where a longer dose of the precursor, or of a co-reactant with Al or Zn, was found to raise the deposit steeply, to several layers. All four functionals put every checked deposition from a halide, a carbonyl or RuO4 too far uphill, by about half of its enthalpy's mean size, so a lack of growth, or etching, may be false even where they agree. This model missed our pass mark against published processes (70% of each outcome right, and temperatures within 50 K, better than guessing their median and 75% in order). So did an earlier version, whose cases guided its changes. It ran at its own doses, on flat faces, and is fitted to no case, but wasn't built blind to any. Growth counted, self-limited or not, at any temperature that the paper tried, unless one foreign solid stayed favoured. The figures are rev-vdW-DF2's. Its new cases are too few for a pass. Of 6 processes that grew the metal, it grew it in 3, but all of those are just old cases with one more dose. In 6 that grew an oxide or a nitride, it grew no metal, but nothing else either. For 7 precursors, its temperatures of decomposition were a mean 219 K from the published ones (42% of the absolute temperature; +162 K with its sign), or 120 K (23%; +40 K) if their carbon can become graphite, against 85 K for guessing their median. Many of the published ones are only upper bounds, and one is disputed. On the old cases, which are no test of the changes, it grew the metal in 19 of the 24 that did (RPBE in 4, and rev-vdW-DF2 in 2 if every adsorbate crowds every other), and wrongly in 3 of the 11 that didn't. It was off by 78 K (16%; +58 K) in 18 lowest reported temperatures of growth, against 47 K for guessing, and by 267 K (50%; +255 K) in 8 of decomposition, or 126 K (24%; +37 K) with graphite, against 86 K. Temperatures outside 50 to 650 °C count as those ends, and without graphite 9 of the 15 precursors didn't decompose below 650 °C. Most of the processes that grew the metal burn the ligands of Ru, Rh or Ir, and none confirms the model's growth from a chloride, or of a silicide or an aluminide. The model also missed our pass mark on published processes for Co, Cu, Ni, Pt, W and four nitrides, with no silicide or aluminide among them. They were listed beforehand, but the model was then changed after runs on closely related cycles, and a few weren't calculated. In rev-vdW-DF2 it grew the metal in 13 of 15 that did (7 if every adsorbate crowds every other, and 4 in RPBE), though two of those were only a Cu precursor's own decomposition. The count stayed at 13 until more of nitrogen's steps were added, which made it 14, but that came after these results had been seen, so the gain is no test. It grew the metal in just 2 of 12 more that had been set aside as poorer tests. It grew a conducting nitride in 2 of 10 that did, and only from 450 °C. Of 28 that gave an oxide, another nitride or nothing, it wrongly grew the conductor in 11 (4 with that crowding), and nothing in 14. With O₂ or O₃ as the only co-reactant, all 12 processes of Co, Cu, Ni and W really gave oxides, but it gave the metal in 7. It was off by a mean 122 K (23% of the absolute temperature; +89 K with its sign) in 11 lowest reported temperatures of growth, most of all on the nitrides, against 79 K for guessing their median. In 11 temperatures of decomposition, many only bounds and none on Cu or Ni, it was off by 264 K (51%; +264 K), or 135 K (26%; +84 K) with graphite, against 66 K. Those figures count as 650 °C the 2 that didn't grow below that, and the 7 that didn't decompose (1 with graphite)."], "members": [{"member": "Ni(CH2CHCH2)2", "note": "No temperature can be given in RPBE. With shared crowding, 473 K. The precursor's carbon has no sink in the model's main runs, so any that stays shuts the face, and limits the growth by assumption. A lack of deposition by the precursor alone, or a window's upper end, is therefore no sign that it's stable. In the other limit, if its carbon can also become graphite with no barrier, which may be too easy, the precursor alone first goes on depositing at 150 °C in rev-vdW-DF2.", "rev-vdW-DF2": 498.0, "r²SCAN+rVV10": 573.0, "optB88-vdW": 473.0}, {"member": "Ni(CH2CHCH2)Cp", "note": "No temperature can be given in RPBE. With shared crowding, 798 K. The precursor's carbon has no sink in the model's main runs, so any that stays shuts the face, and limits the growth by assumption. A lack of deposition by the precursor alone, or a window's upper end, is therefore no sign that it's stable. In the other limit, if its carbon can also become graphite with no barrier, which may be too easy, the precursor alone first goes on depositing at 300 °C in rev-vdW-DF2.", "rev-vdW-DF2": 823.0, "r²SCAN+rVV10": 873.0, "optB88-vdW": 798.0}, {"member": "Ni(CO)4", "note": "Perhaps lower in RPBE. With no Hubbard U, rev-vdW-DF2 forms NiO from its elements with a static energy of -1.50 eV, 40% less in size than r²SCAN+rVV10's -2.51, so it may miss an oxide. The precursor's carbon has no sink in the model's main runs, so any that stays shuts the face, and limits the growth by assumption. A lack of deposition by the precursor alone, or a window's upper end, is therefore no sign that it's stable. In the other limit, if its carbon can also become graphite with no barrier, which may be too easy, the precursor alone first goes on depositing at 75 °C in rev-vdW-DF2. Near or below the simulated amounts of O*, DFT's layers rebuild the face or react, so their saturation is unsure, and a real face may go on reacting.", "rev-vdW-DF2": 348.0, "r²SCAN+rVV10": 348.0, "optB88-vdW": 348.0, "RPBE": 323.0}, {"member": "Ni(EtCp)2", "note": "No temperature can be given in rev-vdW-DF2, r²SCAN+rVV10, optB88-vdW and RPBE. The precursor's carbon has no sink in the model's main runs, so any that stays shuts the face, and limits the growth by assumption. A lack of deposition by the precursor alone, or a window's upper end, is therefore no sign that it's stable. In the other limit, if its carbon can also become graphite with no barrier, which may be too easy, the precursor alone first goes on depositing at 350 °C in rev-vdW-DF2."}, {"member": "Ni(Me-amd)2", "note": "No temperature can be given in rev-vdW-DF2, r²SCAN+rVV10, optB88-vdW and RPBE. The precursor's carbon has no sink in the model's main runs, so any that stays shuts the face, and limits the growth by assumption. A lack of deposition by the precursor alone, or a window's upper end, is therefore no sign that it's stable. In the other limit, if its carbon can also become graphite with no barrier, which may be too easy, the precursor alone first goes on depositing at 300 °C in rev-vdW-DF2. Near or below the simulated amounts of CN*, DFT's layers rebuild the face or react, so their saturation is unsure, and a real face may go on reacting."}, {"member": "Ni(acac)2", "note": "No temperature can be given in rev-vdW-DF2, r²SCAN+rVV10, optB88-vdW and RPBE. With no Hubbard U, rev-vdW-DF2 forms NiO from its elements with a static energy of -1.50 eV, 40% less in size than r²SCAN+rVV10's -2.51, so it may miss an oxide. The precursor's carbon has no sink in the model's main runs, so any that stays shuts the face, and limits the growth by assumption. A lack of deposition by the precursor alone, or a window's upper end, is therefore no sign that it's stable. In the other limit, if its carbon can also become graphite with no barrier, which may be too easy, the precursor alone first goes on depositing at 225 °C in rev-vdW-DF2. Near or below the simulated amounts of O*, DFT's layers rebuild the face or react, so their saturation is unsure, and a real face may go on reacting."}, {"member": "Ni(dmap)2", "note": "No temperature can be given in r²SCAN+rVV10 and RPBE. With shared crowding, 473 K. With no Hubbard U, rev-vdW-DF2 forms NiO from its elements with a static energy of -1.50 eV, 40% less in size than r²SCAN+rVV10's -2.51, so it may miss an oxide. The precursor's carbon has no sink in the model's main runs, so any that stays shuts the face, and limits the growth by assumption. A lack of deposition by the precursor alone, or a window's upper end, is therefore no sign that it's stable. In the other limit, if its carbon can also become graphite with no barrier, which may be too easy, the precursor alone first goes on depositing at 150 °C in rev-vdW-DF2. Near or below the simulated amounts of O*, DFT's layers rebuild the face or react, so their saturation is unsure, and a real face may go on reacting.", "rev-vdW-DF2": 448.0, "optB88-vdW": 448.0}, {"member": "Ni(iPr-dad)2", "note": "No temperature can be given in rev-vdW-DF2, r²SCAN+rVV10, optB88-vdW and RPBE. The precursor's carbon has no sink in the model's main runs, so any that stays shuts the face, and limits the growth by assumption. A lack of deposition by the precursor alone, or a window's upper end, is therefore no sign that it's stable. In the other limit, if its carbon can also become graphite with no barrier, which may be too easy, the precursor alone first goes on depositing at 200 °C in rev-vdW-DF2."}, {"member": "Ni(tmeda)Cl2", "note": "No temperature can be given in r²SCAN+rVV10. With shared crowding, 798 K. The precursor's carbon has no sink in the model's main runs, so any that stays shuts the face, and limits the growth by assumption. A lack of deposition by the precursor alone, or a window's upper end, is therefore no sign that it's stable. In the other limit, if its carbon can also become graphite with no barrier, which may be too easy, the precursor alone first goes on depositing at 500 °C in rev-vdW-DF2. Each functional takes free Ni(tmeda)Cl2 at its own lowest spin, with 0 unpaired electrons in rev-vdW-DF2, but 2 in r²SCAN+rVV10 and 2 in RPBE. On the face they all began from rev-vdW-DF2's spin, so one that favours another may bind it too weakly, by up to several tenths of an eV. Near or below the simulated amounts of N*, DFT's layers rebuild the face or react, so their saturation is unsure, and a real face may go on reacting.", "rev-vdW-DF2": 773.0, "optB88-vdW": 823.0, "RPBE": 623.0}, {"member": "NiCl2", "note": "For this halide the functionals may err downhill. rev-vdW-DF2's enthalpy of NiCl2(g) → Ni(s) + Cl2(g) at 25 °C is 0.29 eV, 63% under CCSD(T)'s 0.78 (which uses the metal's measured sublimation), and optB88-vdW's is near it. So their growth, above all by the precursor alone, may be false or begin too cold. In rev-vdW-DF2 NiCl2's dose is over 10,000 times its vapour pressure at 50 to 275 °C, so it would probably just condense there. The model doesn't let it, so any growth there may be false.", "rev-vdW-DF2": 598.0, "r²SCAN+rVV10": 923.0, "optB88-vdW": 623.0, "RPBE": 923.0}, {"member": "NiCp(NO)", "note": "With shared crowding, 823 K. With no Hubbard U, rev-vdW-DF2 forms NiO from its elements with a static energy of -1.50 eV, 40% less in size than r²SCAN+rVV10's -2.51, so it may miss an oxide. The precursor's carbon has no sink in the model's main runs, so any that stays shuts the face, and limits the growth by assumption. A lack of deposition by the precursor alone, or a window's upper end, is therefore no sign that it's stable. In the other limit, if its carbon can also become graphite with no barrier, which may be too easy, the precursor alone first goes on depositing at 300 °C in rev-vdW-DF2. Near or below the simulated amounts of O*, DFT's layers rebuild the face or react, so their saturation is unsure, and a real face may go on reacting.", "rev-vdW-DF2": 798.0, "r²SCAN+rVV10": 773.0, "optB88-vdW": 798.0, "RPBE": 673.0}, {"member": "NiCp2", "note": "No temperature can be given in rev-vdW-DF2, r²SCAN+rVV10, optB88-vdW and RPBE. The precursor's carbon has no sink in the model's main runs, so any that stays shuts the face, and limits the growth by assumption. A lack of deposition by the precursor alone, or a window's upper end, is therefore no sign that it's stable. In the other limit, if its carbon can also become graphite with no barrier, which may be too easy, the precursor alone first goes on depositing at 275 °C in rev-vdW-DF2."}], "agreement": {"all methods but RPBE": {"on_each_member's_sign": {"agree": 7, "disagree": 0}, "on_each_pair's_order": {"agree": 15, "disagree": 2, "too_close_to_tell": 4}}, "all methods": {"on_each_member's_sign": {"agree": 7, "disagree": 0}, "on_each_pair's_order": {"agree": 14, "disagree": 3, "too_close_to_tell": 4}}, "optB88-vdW against rev-vdW-DF2": {"on_each_member's_sign": {"agree": 7, "disagree": 0}, "on_each_pair's_order": {"agree": 17, "disagree": 0, "too_close_to_tell": 4}, "mean_difference": 3.57, "mean_absolute_difference_as_percent_of_the_mean_size": 2.9, "mean_absolute_difference_in_changes_between_members_as_percent_of_their_mean_size": 13.5}, "r²SCAN+rVV10 against rev-vdW-DF2": {"on_each_member's_sign": {"agree": 5, "disagree": 0}, "on_each_pair's_order": {"agree": 7, "disagree": 2, "too_close_to_tell": 1}, "mean_difference": 85.0, "mean_absolute_difference_as_percent_of_the_mean_size": 15.5, "mean_absolute_difference_in_changes_between_members_as_percent_of_their_mean_size": 62.0}, "RPBE against rev-vdW-DF2": {"on_each_member's_sign": {"agree": 4, "disagree": 0}, "on_each_pair's_order": {"agree": 3, "disagree": 2, "too_close_to_tell": 1}, "mean_difference": 6.25, "mean_absolute_difference_as_percent_of_the_mean_size": 24.8}}}, {"quantity": "the lowest temperature at which one dose of the precursor by itself leaves a C atom a nm² in broken ligands, in K", "methods_and_checks": ["Our own mean-field simulations of thermal ALD on one face of the film, every 25 °C from 50 to 650 °C, with rate constants from plane-wave DFT: rev-vdW-DF2's structures and vibrations, and each functional's single points. The model has only the film's own surface and buries free carbon only where a quantity says so, so it can miss the decomposition that ends a real window. It assumes that by-products never return, so that an uphill cycle can run, that a dose of Si or B limits itself, and that just one layer of a compound film can react in a cycle, and mixes freely. It also assumes that H and a co-reactant's own species don't crowd the precursor's, though in DFT's layers they do. Many windows rest on that, so a note gives rev-vdW-DF2's value with shared crowding where it differs. Each cycle has its own list of steps, whose choice can change a carbon-bearing precursor's growth hundreds of times, and decide whether there is any. A full layer can jam, since a step's products need their whole size in it, which can give a false lack of growth. Growth can be very sensitive to those sizes: making one residue 7% smaller cut one cycle's a hundredfold, and giving fragments that differ only in H their own sizes, in place of one, moved some onsets by over 200 K, in several functionals alike. Growth counts as the film's where it's near its composition, the precursor doesn't go on depositing with its residues, and no one foreign solid stays favoured, with over one atom a nm² of its foreign elements on the face, through all the doses (in unlimited growth, the precursor's) of the last cycle, or of most of the last ones where they swing. One usually is after some dose, so a real film may be impure. Growth doesn't count as self-limited where a longer dose of the precursor, or of a co-reactant with Al or Zn, was found to raise the deposit steeply, to several layers. All four functionals put every checked deposition from a halide, a carbonyl or RuO4 too far uphill, by about half of its enthalpy's mean size, so a lack of growth, or etching, may be false even where they agree. This model missed our pass mark against published processes (70% of each outcome right, and temperatures within 50 K, better than guessing their median and 75% in order). So did an earlier version, whose cases guided its changes. It ran at its own doses, on flat faces, and is fitted to no case, but wasn't built blind to any. Growth counted, self-limited or not, at any temperature that the paper tried, unless one foreign solid stayed favoured. The figures are rev-vdW-DF2's. Its new cases are too few for a pass. Of 6 processes that grew the metal, it grew it in 3, but all of those are just old cases with one more dose. In 6 that grew an oxide or a nitride, it grew no metal, but nothing else either. For 7 precursors, its temperatures of decomposition were a mean 219 K from the published ones (42% of the absolute temperature; +162 K with its sign), or 120 K (23%; +40 K) if their carbon can become graphite, against 85 K for guessing their median. Many of the published ones are only upper bounds, and one is disputed. On the old cases, which are no test of the changes, it grew the metal in 19 of the 24 that did (RPBE in 4, and rev-vdW-DF2 in 2 if every adsorbate crowds every other), and wrongly in 3 of the 11 that didn't. It was off by 78 K (16%; +58 K) in 18 lowest reported temperatures of growth, against 47 K for guessing, and by 267 K (50%; +255 K) in 8 of decomposition, or 126 K (24%; +37 K) with graphite, against 86 K. Temperatures outside 50 to 650 °C count as those ends, and without graphite 9 of the 15 precursors didn't decompose below 650 °C. Most of the processes that grew the metal burn the ligands of Ru, Rh or Ir, and none confirms the model's growth from a chloride, or of a silicide or an aluminide. The model also missed our pass mark on published processes for Co, Cu, Ni, Pt, W and four nitrides, with no silicide or aluminide among them. They were listed beforehand, but the model was then changed after runs on closely related cycles, and a few weren't calculated. In rev-vdW-DF2 it grew the metal in 13 of 15 that did (7 if every adsorbate crowds every other, and 4 in RPBE), though two of those were only a Cu precursor's own decomposition. The count stayed at 13 until more of nitrogen's steps were added, which made it 14, but that came after these results had been seen, so the gain is no test. It grew the metal in just 2 of 12 more that had been set aside as poorer tests. It grew a conducting nitride in 2 of 10 that did, and only from 450 °C. Of 28 that gave an oxide, another nitride or nothing, it wrongly grew the conductor in 11 (4 with that crowding), and nothing in 14. With O₂ or O₃ as the only co-reactant, all 12 processes of Co, Cu, Ni and W really gave oxides, but it gave the metal in 7. It was off by a mean 122 K (23% of the absolute temperature; +89 K with its sign) in 11 lowest reported temperatures of growth, most of all on the nitrides, against 79 K for guessing their median. In 11 temperatures of decomposition, many only bounds and none on Cu or Ni, it was off by 264 K (51%; +264 K), or 135 K (26%; +84 K) with graphite, against 66 K. Those figures count as 650 °C the 2 that didn't grow below that, and the 7 that didn't decompose (1 with graphite)."], "members": [{"member": "Ni(CH2CHCH2)2", "note": "Perhaps lower in rev-vdW-DF2, r²SCAN+rVV10 and optB88-vdW. The precursor's carbon has no sink in the model's main runs, so any that stays shuts the face, and limits the growth by assumption. A lack of deposition by the precursor alone, or a window's upper end, is therefore no sign that it's stable. In the other limit, if its carbon can also become graphite with no barrier, which may be too easy, the precursor alone first goes on depositing at 150 °C in rev-vdW-DF2.", "rev-vdW-DF2": 323.0, "r²SCAN+rVV10": 323.0, "optB88-vdW": 323.0, "RPBE": 923.0}, {"member": "Ni(CH2CHCH2)Cp", "note": "None up to 923 K in RPBE. Perhaps lower in rev-vdW-DF2, r²SCAN+rVV10 and optB88-vdW. The precursor's carbon has no sink in the model's main runs, so any that stays shuts the face, and limits the growth by assumption. A lack of deposition by the precursor alone, or a window's upper end, is therefore no sign that it's stable. In the other limit, if its carbon can also become graphite with no barrier, which may be too easy, the precursor alone first goes on depositing at 300 °C in rev-vdW-DF2.", "rev-vdW-DF2": 323.0, "r²SCAN+rVV10": 323.0, "optB88-vdW": 323.0}, {"member": "Ni(CO)4", "note": "None up to 923 K in rev-vdW-DF2, r²SCAN+rVV10, optB88-vdW and RPBE. With no Hubbard U, rev-vdW-DF2 forms NiO from its elements with a static energy of -1.50 eV, 40% less in size than r²SCAN+rVV10's -2.51, so it may miss an oxide. The precursor's carbon has no sink in the model's main runs, so any that stays shuts the face, and limits the growth by assumption. A lack of deposition by the precursor alone, or a window's upper end, is therefore no sign that it's stable. In the other limit, if its carbon can also become graphite with no barrier, which may be too easy, the precursor alone first goes on depositing at 75 °C in rev-vdW-DF2. Near or below the simulated amounts of O*, DFT's layers rebuild the face or react, so their saturation is unsure, and a real face may go on reacting."}, {"member": "Ni(EtCp)2", "note": "None up to 923 K in RPBE. Perhaps lower in rev-vdW-DF2, r²SCAN+rVV10 and optB88-vdW. The precursor's carbon has no sink in the model's main runs, so any that stays shuts the face, and limits the growth by assumption. A lack of deposition by the precursor alone, or a window's upper end, is therefore no sign that it's stable. In the other limit, if its carbon can also become graphite with no barrier, which may be too easy, the precursor alone first goes on depositing at 350 °C in rev-vdW-DF2.", "rev-vdW-DF2": 323.0, "r²SCAN+rVV10": 323.0, "optB88-vdW": 323.0}, {"member": "Ni(Me-amd)2", "note": "None up to 923 K in RPBE. Perhaps lower in rev-vdW-DF2, r²SCAN+rVV10 and optB88-vdW. The precursor's carbon has no sink in the model's main runs, so any that stays shuts the face, and limits the growth by assumption. A lack of deposition by the precursor alone, or a window's upper end, is therefore no sign that it's stable. In the other limit, if its carbon can also become graphite with no barrier, which may be too easy, the precursor alone first goes on depositing at 300 °C in rev-vdW-DF2. Near or below the simulated amounts of CN*, DFT's layers rebuild the face or react, so their saturation is unsure, and a real face may go on reacting.", "rev-vdW-DF2": 323.0, "r²SCAN+rVV10": 323.0, "optB88-vdW": 323.0}, {"member": "Ni(acac)2", "note": "None up to 923 K in RPBE. Perhaps lower in rev-vdW-DF2, r²SCAN+rVV10 and optB88-vdW. With no Hubbard U, rev-vdW-DF2 forms NiO from its elements with a static energy of -1.50 eV, 40% less in size than r²SCAN+rVV10's -2.51, so it may miss an oxide. The precursor's carbon has no sink in the model's main runs, so any that stays shuts the face, and limits the growth by assumption. A lack of deposition by the precursor alone, or a window's upper end, is therefore no sign that it's stable. In the other limit, if its carbon can also become graphite with no barrier, which may be too easy, the precursor alone first goes on depositing at 225 °C in rev-vdW-DF2. Near or below the simulated amounts of O*, DFT's layers rebuild the face or react, so their saturation is unsure, and a real face may go on reacting.", "rev-vdW-DF2": 323.0, "r²SCAN+rVV10": 323.0, "optB88-vdW": 323.0}, {"member": "Ni(dmap)2", "note": "None up to 923 K in RPBE. Perhaps lower in rev-vdW-DF2, r²SCAN+rVV10 and optB88-vdW. With no Hubbard U, rev-vdW-DF2 forms NiO from its elements with a static energy of -1.50 eV, 40% less in size than r²SCAN+rVV10's -2.51, so it may miss an oxide. The precursor's carbon has no sink in the model's main runs, so any that stays shuts the face, and limits the growth by assumption. A lack of deposition by the precursor alone, or a window's upper end, is therefore no sign that it's stable. In the other limit, if its carbon can also become graphite with no barrier, which may be too easy, the precursor alone first goes on depositing at 150 °C in rev-vdW-DF2. Near or below the simulated amounts of O*, DFT's layers rebuild the face or react, so their saturation is unsure, and a real face may go on reacting.", "rev-vdW-DF2": 323.0, "r²SCAN+rVV10": 323.0, "optB88-vdW": 323.0}, {"member": "Ni(iPr-dad)2", "note": "None up to 923 K in RPBE. Perhaps lower in rev-vdW-DF2, r²SCAN+rVV10 and optB88-vdW. The precursor's carbon has no sink in the model's main runs, so any that stays shuts the face, and limits the growth by assumption. A lack of deposition by the precursor alone, or a window's upper end, is therefore no sign that it's stable. In the other limit, if its carbon can also become graphite with no barrier, which may be too easy, the precursor alone first goes on depositing at 200 °C in rev-vdW-DF2.", "rev-vdW-DF2": 323.0, "r²SCAN+rVV10": 323.0, "optB88-vdW": 323.0}, {"member": "Ni(tmeda)Cl2", "note": "With shared crowding, 723 K. The precursor's carbon has no sink in the model's main runs, so any that stays shuts the face, and limits the growth by assumption. A lack of deposition by the precursor alone, or a window's upper end, is therefore no sign that it's stable. In the other limit, if its carbon can also become graphite with no barrier, which may be too easy, the precursor alone first goes on depositing at 500 °C in rev-vdW-DF2. Each functional takes free Ni(tmeda)Cl2 at its own lowest spin, with 0 unpaired electrons in rev-vdW-DF2, but 2 in r²SCAN+rVV10 and 2 in RPBE. On the face they all began from rev-vdW-DF2's spin, so one that favours another may bind it too weakly, by up to several tenths of an eV. Near or below the simulated amounts of N*, DFT's layers rebuild the face or react, so their saturation is unsure, and a real face may go on reacting.", "rev-vdW-DF2": 698.0, "r²SCAN+rVV10": 773.0, "optB88-vdW": 748.0, "RPBE": 423.0}, {"member": "NiCp(NO)", "note": "Perhaps lower in rev-vdW-DF2, r²SCAN+rVV10 and optB88-vdW. With no Hubbard U, rev-vdW-DF2 forms NiO from its elements with a static energy of -1.50 eV, 40% less in size than r²SCAN+rVV10's -2.51, so it may miss an oxide. The precursor's carbon has no sink in the model's main runs, so any that stays shuts the face, and limits the growth by assumption. A lack of deposition by the precursor alone, or a window's upper end, is therefore no sign that it's stable. In the other limit, if its carbon can also become graphite with no barrier, which may be too easy, the precursor alone first goes on depositing at 300 °C in rev-vdW-DF2. Near or below the simulated amounts of O*, DFT's layers rebuild the face or react, so their saturation is unsure, and a real face may go on reacting.", "rev-vdW-DF2": 323.0, "r²SCAN+rVV10": 323.0, "optB88-vdW": 323.0, "RPBE": 448.0}, {"member": "NiCp2", "note": "None up to 923 K in RPBE. Perhaps lower in rev-vdW-DF2, r²SCAN+rVV10 and optB88-vdW. With shared crowding, 348 K. The precursor's carbon has no sink in the model's main runs, so any that stays shuts the face, and limits the growth by assumption. A lack of deposition by the precursor alone, or a window's upper end, is therefore no sign that it's stable. In the other limit, if its carbon can also become graphite with no barrier, which may be too easy, the precursor alone first goes on depositing at 275 °C in rev-vdW-DF2.", "rev-vdW-DF2": 323.0, "r²SCAN+rVV10": 323.0, "optB88-vdW": 323.0}], "agreement": {"all methods but RPBE": {"on_each_member's_sign": {"agree": 10, "disagree": 0}, "on_each_pair's_order": {"agree": 9, "disagree": 0, "too_close_to_tell": 36}}, "all methods": {"on_each_member's_sign": {"agree": 10, "disagree": 0}, "on_each_pair's_order": {"agree": 7, "disagree": 1, "too_close_to_tell": 37}}, "r²SCAN+rVV10 against rev-vdW-DF2": {"on_each_member's_sign": {"agree": 10, "disagree": 0}, "on_each_pair's_order": {"agree": 9, "disagree": 0, "too_close_to_tell": 36}, "mean_difference": 7.5, "mean_absolute_difference_as_percent_of_the_mean_size": 2.1, "mean_absolute_difference_in_changes_between_members_as_percent_of_their_mean_size": 20.0}, "optB88-vdW against rev-vdW-DF2": {"on_each_member's_sign": {"agree": 10, "disagree": 0}, "on_each_pair's_order": {"agree": 9, "disagree": 0, "too_close_to_tell": 36}, "mean_difference": 5.0, "mean_absolute_difference_as_percent_of_the_mean_size": 1.4, "mean_absolute_difference_in_changes_between_members_as_percent_of_their_mean_size": 13.3}, "RPBE against rev-vdW-DF2": {"on_each_member's_sign": {"agree": 3, "disagree": 0}, "on_each_pair's_order": {"agree": 0, "disagree": 1, "too_close_to_tell": 2}, "mean_difference": 150.0, "mean_absolute_difference_as_percent_of_the_mean_size": 74.4, "mean_absolute_difference_in_changes_between_members_as_percent_of_their_mean_size": 233.3}}}, {"quantity": "the lowest temperature at which the precursor by itself goes on depositing if its carbon can also become graphite with no barrier, in K", "methods_and_checks": ["Our own mean-field simulations of thermal ALD on one face of the film, every 25 °C from 50 to 650 °C, with rate constants from plane-wave DFT: rev-vdW-DF2's structures and vibrations, and each functional's single points. The model has only the film's own surface and buries free carbon only where a quantity says so, so it can miss the decomposition that ends a real window. It assumes that by-products never return, so that an uphill cycle can run, that a dose of Si or B limits itself, and that just one layer of a compound film can react in a cycle, and mixes freely. It also assumes that H and a co-reactant's own species don't crowd the precursor's, though in DFT's layers they do. Many windows rest on that, so a note gives rev-vdW-DF2's value with shared crowding where it differs. Each cycle has its own list of steps, whose choice can change a carbon-bearing precursor's growth hundreds of times, and decide whether there is any. A full layer can jam, since a step's products need their whole size in it, which can give a false lack of growth. Growth can be very sensitive to those sizes: making one residue 7% smaller cut one cycle's a hundredfold, and giving fragments that differ only in H their own sizes, in place of one, moved some onsets by over 200 K, in several functionals alike. Growth counts as the film's where it's near its composition, the precursor doesn't go on depositing with its residues, and no one foreign solid stays favoured, with over one atom a nm² of its foreign elements on the face, through all the doses (in unlimited growth, the precursor's) of the last cycle, or of most of the last ones where they swing. One usually is after some dose, so a real film may be impure. Growth doesn't count as self-limited where a longer dose of the precursor, or of a co-reactant with Al or Zn, was found to raise the deposit steeply, to several layers. All four functionals put every checked deposition from a halide, a carbonyl or RuO4 too far uphill, by about half of its enthalpy's mean size, so a lack of growth, or etching, may be false even where they agree. This model missed our pass mark against published processes (70% of each outcome right, and temperatures within 50 K, better than guessing their median and 75% in order). So did an earlier version, whose cases guided its changes. It ran at its own doses, on flat faces, and is fitted to no case, but wasn't built blind to any. Growth counted, self-limited or not, at any temperature that the paper tried, unless one foreign solid stayed favoured. The figures are rev-vdW-DF2's. Its new cases are too few for a pass. Of 6 processes that grew the metal, it grew it in 3, but all of those are just old cases with one more dose. In 6 that grew an oxide or a nitride, it grew no metal, but nothing else either. For 7 precursors, its temperatures of decomposition were a mean 219 K from the published ones (42% of the absolute temperature; +162 K with its sign), or 120 K (23%; +40 K) if their carbon can become graphite, against 85 K for guessing their median. Many of the published ones are only upper bounds, and one is disputed. On the old cases, which are no test of the changes, it grew the metal in 19 of the 24 that did (RPBE in 4, and rev-vdW-DF2 in 2 if every adsorbate crowds every other), and wrongly in 3 of the 11 that didn't. It was off by 78 K (16%; +58 K) in 18 lowest reported temperatures of growth, against 47 K for guessing, and by 267 K (50%; +255 K) in 8 of decomposition, or 126 K (24%; +37 K) with graphite, against 86 K. Temperatures outside 50 to 650 °C count as those ends, and without graphite 9 of the 15 precursors didn't decompose below 650 °C. Most of the processes that grew the metal burn the ligands of Ru, Rh or Ir, and none confirms the model's growth from a chloride, or of a silicide or an aluminide. The model also missed our pass mark on published processes for Co, Cu, Ni, Pt, W and four nitrides, with no silicide or aluminide among them. They were listed beforehand, but the model was then changed after runs on closely related cycles, and a few weren't calculated. In rev-vdW-DF2 it grew the metal in 13 of 15 that did (7 if every adsorbate crowds every other, and 4 in RPBE), though two of those were only a Cu precursor's own decomposition. The count stayed at 13 until more of nitrogen's steps were added, which made it 14, but that came after these results had been seen, so the gain is no test. It grew the metal in just 2 of 12 more that had been set aside as poorer tests. It grew a conducting nitride in 2 of 10 that did, and only from 450 °C. Of 28 that gave an oxide, another nitride or nothing, it wrongly grew the conductor in 11 (4 with that crowding), and nothing in 14. With O₂ or O₃ as the only co-reactant, all 12 processes of Co, Cu, Ni and W really gave oxides, but it gave the metal in 7. It was off by a mean 122 K (23% of the absolute temperature; +89 K with its sign) in 11 lowest reported temperatures of growth, most of all on the nitrides, against 79 K for guessing their median. In 11 temperatures of decomposition, many only bounds and none on Cu or Ni, it was off by 264 K (51%; +264 K), or 135 K (26%; +84 K) with graphite, against 66 K. Those figures count as 650 °C the 2 that didn't grow below that, and the 7 that didn't decompose (1 with graphite)."], "members": [{"member": "Ni(CH2CHCH2)2", "note": "With shared crowding, 448 K. The precursor's carbon has no sink in the model's main runs, so any that stays shuts the face, and limits the growth by assumption. A lack of deposition by the precursor alone, or a window's upper end, is therefore no sign that it's stable. In the other limit, if its carbon can also become graphite with no barrier, which may be too easy, the precursor alone first goes on depositing at 150 °C in rev-vdW-DF2.", "rev-vdW-DF2": 423.0, "r²SCAN+rVV10": 423.0, "optB88-vdW": 423.0, "RPBE": 848.0}, {"member": "Ni(CH2CHCH2)Cp", "note": "No temperature can be given in RPBE. With shared crowding, 598 K. The precursor's carbon has no sink in the model's main runs, so any that stays shuts the face, and limits the growth by assumption. A lack of deposition by the precursor alone, or a window's upper end, is therefore no sign that it's stable. In the other limit, if its carbon can also become graphite with no barrier, which may be too easy, the precursor alone first goes on depositing at 300 °C in rev-vdW-DF2.", "rev-vdW-DF2": 573.0, "r²SCAN+rVV10": 523.0, "optB88-vdW": 573.0}, {"member": "Ni(CO)4", "note": "Perhaps lower in RPBE. With no Hubbard U, rev-vdW-DF2 forms NiO from its elements with a static energy of -1.50 eV, 40% less in size than r²SCAN+rVV10's -2.51, so it may miss an oxide. The precursor's carbon has no sink in the model's main runs, so any that stays shuts the face, and limits the growth by assumption. A lack of deposition by the precursor alone, or a window's upper end, is therefore no sign that it's stable. In the other limit, if its carbon can also become graphite with no barrier, which may be too easy, the precursor alone first goes on depositing at 75 °C in rev-vdW-DF2. Near or below the simulated amounts of O*, DFT's layers rebuild the face or react, so their saturation is unsure, and a real face may go on reacting.", "rev-vdW-DF2": 348.0, "r²SCAN+rVV10": 348.0, "optB88-vdW": 348.0, "RPBE": 323.0}, {"member": "Ni(EtCp)2", "note": "No temperature can be given in RPBE. The precursor's carbon has no sink in the model's main runs, so any that stays shuts the face, and limits the growth by assumption. A lack of deposition by the precursor alone, or a window's upper end, is therefore no sign that it's stable. In the other limit, if its carbon can also become graphite with no barrier, which may be too easy, the precursor alone first goes on depositing at 350 °C in rev-vdW-DF2.", "rev-vdW-DF2": 623.0, "r²SCAN+rVV10": 598.0, "optB88-vdW": 623.0}, {"member": "Ni(Me-amd)2", "note": "No temperature can be given in RPBE. The precursor's carbon has no sink in the model's main runs, so any that stays shuts the face, and limits the growth by assumption. A lack of deposition by the precursor alone, or a window's upper end, is therefore no sign that it's stable. In the other limit, if its carbon can also become graphite with no barrier, which may be too easy, the precursor alone first goes on depositing at 300 °C in rev-vdW-DF2. Near or below the simulated amounts of CN*, DFT's layers rebuild the face or react, so their saturation is unsure, and a real face may go on reacting.", "rev-vdW-DF2": 573.0, "r²SCAN+rVV10": 573.0, "optB88-vdW": 573.0}, {"member": "Ni(acac)2", "note": "No temperature can be given in RPBE. With no Hubbard U, rev-vdW-DF2 forms NiO from its elements with a static energy of -1.50 eV, 40% less in size than r²SCAN+rVV10's -2.51, so it may miss an oxide. The precursor's carbon has no sink in the model's main runs, so any that stays shuts the face, and limits the growth by assumption. A lack of deposition by the precursor alone, or a window's upper end, is therefore no sign that it's stable. In the other limit, if its carbon can also become graphite with no barrier, which may be too easy, the precursor alone first goes on depositing at 225 °C in rev-vdW-DF2. Near or below the simulated amounts of O*, DFT's layers rebuild the face or react, so their saturation is unsure, and a real face may go on reacting.", "rev-vdW-DF2": 498.0, "r²SCAN+rVV10": 473.0, "optB88-vdW": 473.0}, {"member": "Ni(dmap)2", "note": "No temperature can be given in RPBE. With shared crowding, 448 K. With no Hubbard U, rev-vdW-DF2 forms NiO from its elements with a static energy of -1.50 eV, 40% less in size than r²SCAN+rVV10's -2.51, so it may miss an oxide. The precursor's carbon has no sink in the model's main runs, so any that stays shuts the face, and limits the growth by assumption. A lack of deposition by the precursor alone, or a window's upper end, is therefore no sign that it's stable. In the other limit, if its carbon can also become graphite with no barrier, which may be too easy, the precursor alone first goes on depositing at 150 °C in rev-vdW-DF2. Near or below the simulated amounts of O*, DFT's layers rebuild the face or react, so their saturation is unsure, and a real face may go on reacting.", "rev-vdW-DF2": 423.0, "r²SCAN+rVV10": 448.0, "optB88-vdW": 423.0}, {"member": "Ni(iPr-dad)2", "note": "No temperature can be given in RPBE. With shared crowding, 498 K. The precursor's carbon has no sink in the model's main runs, so any that stays shuts the face, and limits the growth by assumption. A lack of deposition by the precursor alone, or a window's upper end, is therefore no sign that it's stable. In the other limit, if its carbon can also become graphite with no barrier, which may be too easy, the precursor alone first goes on depositing at 200 °C in rev-vdW-DF2.", "rev-vdW-DF2": 473.0, "r²SCAN+rVV10": 498.0, "optB88-vdW": 498.0}, {"member": "Ni(tmeda)Cl2", "note": "With shared crowding, 798 K. The precursor's carbon has no sink in the model's main runs, so any that stays shuts the face, and limits the growth by assumption. A lack of deposition by the precursor alone, or a window's upper end, is therefore no sign that it's stable. In the other limit, if its carbon can also become graphite with no barrier, which may be too easy, the precursor alone first goes on depositing at 500 °C in rev-vdW-DF2. Each functional takes free Ni(tmeda)Cl2 at its own lowest spin, with 0 unpaired electrons in rev-vdW-DF2, but 2 in r²SCAN+rVV10 and 2 in RPBE. On the face they all began from rev-vdW-DF2's spin, so one that favours another may bind it too weakly, by up to several tenths of an eV. Near or below the simulated amounts of N*, DFT's layers rebuild the face or react, so their saturation is unsure, and a real face may go on reacting.", "rev-vdW-DF2": 773.0, "r²SCAN+rVV10": 898.0, "optB88-vdW": 773.0, "RPBE": 598.0}, {"member": "NiCp(NO)", "note": "With shared crowding, 598 K. With no Hubbard U, rev-vdW-DF2 forms NiO from its elements with a static energy of -1.50 eV, 40% less in size than r²SCAN+rVV10's -2.51, so it may miss an oxide. The precursor's carbon has no sink in the model's main runs, so any that stays shuts the face, and limits the growth by assumption. A lack of deposition by the precursor alone, or a window's upper end, is therefore no sign that it's stable. In the other limit, if its carbon can also become graphite with no barrier, which may be too easy, the precursor alone first goes on depositing at 300 °C in rev-vdW-DF2. Near or below the simulated amounts of O*, DFT's layers rebuild the face or react, so their saturation is unsure, and a real face may go on reacting.", "rev-vdW-DF2": 573.0, "r²SCAN+rVV10": 548.0, "optB88-vdW": 598.0, "RPBE": 573.0}, {"member": "NiCp2", "note": "No temperature can be given in RPBE. With shared crowding, 573 K. The precursor's carbon has no sink in the model's main runs, so any that stays shuts the face, and limits the growth by assumption. A lack of deposition by the precursor alone, or a window's upper end, is therefore no sign that it's stable. In the other limit, if its carbon can also become graphite with no barrier, which may be too easy, the precursor alone first goes on depositing at 275 °C in rev-vdW-DF2.", "rev-vdW-DF2": 548.0, "r²SCAN+rVV10": 523.0, "optB88-vdW": 548.0}], "agreement": {"all methods but RPBE": {"on_each_member's_sign": {"agree": 11, "disagree": 0}, "on_each_pair's_order": {"agree": 42, "disagree": 0, "too_close_to_tell": 13}}, "all methods": {"on_each_member's_sign": {"agree": 11, "disagree": 0}, "on_each_pair's_order": {"agree": 39, "disagree": 2, "too_close_to_tell": 14}}, "r²SCAN+rVV10 against rev-vdW-DF2": {"on_each_member's_sign": {"agree": 11, "disagree": 0}, "on_each_pair's_order": {"agree": 43, "disagree": 0, "too_close_to_tell": 12}, "mean_difference": 2.27, "mean_absolute_difference_as_percent_of_the_mean_size": 5.6, "mean_absolute_difference_in_changes_between_members_as_percent_of_their_mean_size": 35.6}, "optB88-vdW against rev-vdW-DF2": {"on_each_member's_sign": {"agree": 11, "disagree": 0}, "on_each_pair's_order": {"agree": 46, "disagree": 0, "too_close_to_tell": 9}, "mean_difference": 2.27, "mean_absolute_difference_as_percent_of_the_mean_size": 1.3, "mean_absolute_difference_in_changes_between_members_as_percent_of_their_mean_size": 9.6}, "RPBE against rev-vdW-DF2": {"on_each_member's_sign": {"agree": 4, "disagree": 0}, "on_each_pair's_order": {"agree": 3, "disagree": 2, "too_close_to_tell": 1}, "mean_difference": 56.2, "mean_absolute_difference_as_percent_of_the_mean_size": 29.5, "mean_absolute_difference_in_changes_between_members_as_percent_of_their_mean_size": 128.1}}}, {"quantity": "the width of the film's window of self-limited growth up to 400 °C, in K (25 for each temperature in it)", "methods_and_checks": ["Our own mean-field simulations of thermal ALD on one face of the film, every 25 °C from 50 to 650 °C, with rate constants from plane-wave DFT: rev-vdW-DF2's structures and vibrations, and each functional's single points. The model has only the film's own surface and buries free carbon only where a quantity says so, so it can miss the decomposition that ends a real window. It assumes that by-products never return, so that an uphill cycle can run, that a dose of Si or B limits itself, and that just one layer of a compound film can react in a cycle, and mixes freely. It also assumes that H and a co-reactant's own species don't crowd the precursor's, though in DFT's layers they do. Many windows rest on that, so a note gives rev-vdW-DF2's value with shared crowding where it differs. Each cycle has its own list of steps, whose choice can change a carbon-bearing precursor's growth hundreds of times, and decide whether there is any. A full layer can jam, since a step's products need their whole size in it, which can give a false lack of growth. Growth can be very sensitive to those sizes: making one residue 7% smaller cut one cycle's a hundredfold, and giving fragments that differ only in H their own sizes, in place of one, moved some onsets by over 200 K, in several functionals alike. Growth counts as the film's where it's near its composition, the precursor doesn't go on depositing with its residues, and no one foreign solid stays favoured, with over one atom a nm² of its foreign elements on the face, through all the doses (in unlimited growth, the precursor's) of the last cycle, or of most of the last ones where they swing. One usually is after some dose, so a real film may be impure. Growth doesn't count as self-limited where a longer dose of the precursor, or of a co-reactant with Al or Zn, was found to raise the deposit steeply, to several layers. All four functionals put every checked deposition from a halide, a carbonyl or RuO4 too far uphill, by about half of its enthalpy's mean size, so a lack of growth, or etching, may be false even where they agree. This model missed our pass mark against published processes (70% of each outcome right, and temperatures within 50 K, better than guessing their median and 75% in order). So did an earlier version, whose cases guided its changes. It ran at its own doses, on flat faces, and is fitted to no case, but wasn't built blind to any. Growth counted, self-limited or not, at any temperature that the paper tried, unless one foreign solid stayed favoured. The figures are rev-vdW-DF2's. Its new cases are too few for a pass. Of 6 processes that grew the metal, it grew it in 3, but all of those are just old cases with one more dose. In 6 that grew an oxide or a nitride, it grew no metal, but nothing else either. For 7 precursors, its temperatures of decomposition were a mean 219 K from the published ones (42% of the absolute temperature; +162 K with its sign), or 120 K (23%; +40 K) if their carbon can become graphite, against 85 K for guessing their median. Many of the published ones are only upper bounds, and one is disputed. On the old cases, which are no test of the changes, it grew the metal in 19 of the 24 that did (RPBE in 4, and rev-vdW-DF2 in 2 if every adsorbate crowds every other), and wrongly in 3 of the 11 that didn't. It was off by 78 K (16%; +58 K) in 18 lowest reported temperatures of growth, against 47 K for guessing, and by 267 K (50%; +255 K) in 8 of decomposition, or 126 K (24%; +37 K) with graphite, against 86 K. Temperatures outside 50 to 650 °C count as those ends, and without graphite 9 of the 15 precursors didn't decompose below 650 °C. Most of the processes that grew the metal burn the ligands of Ru, Rh or Ir, and none confirms the model's growth from a chloride, or of a silicide or an aluminide. The model also missed our pass mark on published processes for Co, Cu, Ni, Pt, W and four nitrides, with no silicide or aluminide among them. They were listed beforehand, but the model was then changed after runs on closely related cycles, and a few weren't calculated. In rev-vdW-DF2 it grew the metal in 13 of 15 that did (7 if every adsorbate crowds every other, and 4 in RPBE), though two of those were only a Cu precursor's own decomposition. The count stayed at 13 until more of nitrogen's steps were added, which made it 14, but that came after these results had been seen, so the gain is no test. It grew the metal in just 2 of 12 more that had been set aside as poorer tests. It grew a conducting nitride in 2 of 10 that did, and only from 450 °C. Of 28 that gave an oxide, another nitride or nothing, it wrongly grew the conductor in 11 (4 with that crowding), and nothing in 14. With O₂ or O₃ as the only co-reactant, all 12 processes of Co, Cu, Ni and W really gave oxides, but it gave the metal in 7. It was off by a mean 122 K (23% of the absolute temperature; +89 K with its sign) in 11 lowest reported temperatures of growth, most of all on the nitrides, against 79 K for guessing their median. In 11 temperatures of decomposition, many only bounds and none on Cu or Ni, it was off by 264 K (51%; +264 K), or 135 K (26%; +84 K) with graphite, against 66 K. Those figures count as 650 °C the 2 that didn't grow below that, and the 7 that didn't decompose (1 with graphite)."], "members": [{"member": "Ni(CH2CHCH2)2", "note": "With shared crowding, 0 K. The precursor's own deposition leaves 0 K of rev-vdW-DF2's window if its carbon can also become graphite with no barrier. At 200 °C rev-vdW-DF2 favours solid C after Ni(CH2CHCH2)2, by 1.19 eV an atom; and NiO after O2, by 0.46 eV an atom; and NiO after NH3, by 0.22 eV an atom. The model keeps such atoms on top, for another dose to remove, so a real film may be less pure, or that solid. With no Hubbard U, rev-vdW-DF2 forms NiO from its elements with a static energy of -1.50 eV, 40% less in size than r²SCAN+rVV10's -2.51, so it may miss an oxide. The precursor's carbon has no sink in the model's main runs, so any that stays shuts the face, and limits the growth by assumption. A lack of deposition by the precursor alone, or a window's upper end, is therefore no sign that it's stable. In the other limit, if its carbon can also become graphite with no barrier, which may be too easy, the precursor alone first goes on depositing at 150 °C in rev-vdW-DF2. NiO leaves as fast as its vapour pressure in the model allows at 550 to 650 °C in RPBE. That rate is an upper bound, and the pressure can be several powers of ten off, so any etching, onset or end of growth there is unsure. Near or below the simulated amounts of O*, DFT's layers rebuild the face or react, so their saturation is unsure, and a real face may go on reacting.", "rev-vdW-DF2": 125.0, "optB88-vdW": 75.0, "RPBE": 0.0}, {"member": "Ni(CH2CHCH2)Cp", "note": "With shared crowding, 50 K. The precursor's own deposition leaves 75 K of rev-vdW-DF2's window if its carbon can also become graphite with no barrier. At 325 °C rev-vdW-DF2 favours solid C after Ni(CH2CHCH2)Cp, by 0.93 eV an atom; and NiO after O2, by 0.39 eV an atom. The model keeps such atoms on top, for another dose to remove, so a real film may be less pure, or that solid. With no Hubbard U, rev-vdW-DF2 forms NiO from its elements with a static energy of -1.50 eV, 40% less in size than r²SCAN+rVV10's -2.51, so it may miss an oxide. The precursor's carbon has no sink in the model's main runs, so any that stays shuts the face, and limits the growth by assumption. A lack of deposition by the precursor alone, or a window's upper end, is therefore no sign that it's stable. In the other limit, if its carbon can also become graphite with no barrier, which may be too easy, the precursor alone first goes on depositing at 300 °C in rev-vdW-DF2. NiO leaves as fast as its vapour pressure in the model allows at 550 to 650 °C in RPBE. That rate is an upper bound, and the pressure can be several powers of ten off, so any etching, onset or end of growth there is unsure. At 225 °C in r²SCAN+rVV10 the cycles don't settle, but swing, and their mean is given. Such swings need the model's uniform layer, and may not be real. Near or below the simulated amounts of O*, DFT's layers rebuild the face or react, so their saturation is unsure, and a real face may go on reacting.", "rev-vdW-DF2": 200.0, "r²SCAN+rVV10": 175.0, "optB88-vdW": 175.0, "RPBE": 0.0}, {"member": "Ni(CO)4", "note": "With shared crowding, 0 K. At 75 °C rev-vdW-DF2 favours solid NiO after O2, by 0.54 eV an atom; and NiO after NH3, by 0.37 eV an atom. The model keeps such atoms on top, for another dose to remove, so a real film may be less pure, or that solid. With no Hubbard U, rev-vdW-DF2 forms NiO from its elements with a static energy of -1.50 eV, 40% less in size than r²SCAN+rVV10's -2.51, so it may miss an oxide. The precursor's carbon has no sink in the model's main runs, so any that stays shuts the face, and limits the growth by assumption. A lack of deposition by the precursor alone, or a window's upper end, is therefore no sign that it's stable. In the other limit, if its carbon can also become graphite with no barrier, which may be too easy, the precursor alone first goes on depositing at 75 °C in rev-vdW-DF2. NiO leaves as fast as its vapour pressure in the model allows at 550 to 650 °C in RPBE. That rate is an upper bound, and the pressure can be several powers of ten off, so any etching, onset or end of growth there is unsure. Near or below the simulated amounts of O*, DFT's layers rebuild the face or react, so their saturation is unsure, and a real face may go on reacting.", "RPBE": 0.0}, {"member": "Ni(EtCp)2", "note": "With shared crowding, 50 K. The precursor's own deposition leaves 175 K of rev-vdW-DF2's window if its carbon can also become graphite with no barrier. At 300 °C rev-vdW-DF2 favours solid C after Ni(EtCp)2, by 0.93 eV an atom; and NiO after O2, by 0.41 eV an atom; and NiO after NH3, by 0.06 eV an atom. The model keeps such atoms on top, for another dose to remove, so a real film may be less pure, or that solid. With no Hubbard U, rev-vdW-DF2 forms NiO from its elements with a static energy of -1.50 eV, 40% less in size than r²SCAN+rVV10's -2.51, so it may miss an oxide. The precursor's carbon has no sink in the model's main runs, so any that stays shuts the face, and limits the growth by assumption. A lack of deposition by the precursor alone, or a window's upper end, is therefore no sign that it's stable. In the other limit, if its carbon can also become graphite with no barrier, which may be too easy, the precursor alone first goes on depositing at 350 °C in rev-vdW-DF2. NiO leaves as fast as its vapour pressure in the model allows at 550 to 650 °C in RPBE. That rate is an upper bound, and the pressure can be several powers of ten off, so any etching, onset or end of growth there is unsure. Near or below the simulated amounts of O*, DFT's layers rebuild the face or react, so their saturation is unsure, and a real face may go on reacting.", "rev-vdW-DF2": 250.0, "r²SCAN+rVV10": 200.0, "optB88-vdW": 250.0, "RPBE": 0.0}, {"member": "Ni(Me-amd)2", "note": "With shared crowding, 25 K. The precursor's own deposition leaves 175 K of rev-vdW-DF2's window if its carbon can also become graphite with no barrier. At 275 °C rev-vdW-DF2 favours solid C after Ni(Me-amd)2, by 1.01 eV an atom; and NiO after O2, by 0.42 eV an atom; and NiO after NH3, by 0.14 eV an atom. The model keeps such atoms on top, for another dose to remove, so a real film may be less pure, or that solid. With no Hubbard U, rev-vdW-DF2 forms NiO from its elements with a static energy of -1.50 eV, 40% less in size than r²SCAN+rVV10's -2.51, so it may miss an oxide. The precursor's carbon has no sink in the model's main runs, so any that stays shuts the face, and limits the growth by assumption. A lack of deposition by the precursor alone, or a window's upper end, is therefore no sign that it's stable. In the other limit, if its carbon can also become graphite with no barrier, which may be too easy, the precursor alone first goes on depositing at 300 °C in rev-vdW-DF2. NiO leaves as fast as its vapour pressure in the model allows at 550 to 650 °C in RPBE. That rate is an upper bound, and the pressure can be several powers of ten off, so any etching, onset or end of growth there is unsure. Near or below the simulated amounts of CN* and O*, DFT's layers rebuild the face or react, so their saturation is unsure, and a real face may go on reacting.", "rev-vdW-DF2": 275.0, "r²SCAN+rVV10": 150.0, "optB88-vdW": 250.0, "RPBE": 0.0}, {"member": "Ni(acac)2", "note": "With shared crowding, 50 K. The precursor's own deposition leaves 50 K of rev-vdW-DF2's window if its carbon can also become graphite with no barrier. At 300 °C rev-vdW-DF2 favours solid C after Ni(acac)2, by 0.96 eV an atom; and NiO after O2, by 0.41 eV an atom; and NiO after NH3, by 0.06 eV an atom. The model keeps such atoms on top, for another dose to remove, so a real film may be less pure, or that solid. With no Hubbard U, rev-vdW-DF2 forms NiO from its elements with a static energy of -1.50 eV, 40% less in size than r²SCAN+rVV10's -2.51, so it may miss an oxide. The precursor's carbon has no sink in the model's main runs, so any that stays shuts the face, and limits the growth by assumption. A lack of deposition by the precursor alone, or a window's upper end, is therefore no sign that it's stable. In the other limit, if its carbon can also become graphite with no barrier, which may be too easy, the precursor alone first goes on depositing at 225 °C in rev-vdW-DF2. NiO leaves as fast as its vapour pressure in the model allows at 550 to 650 °C in RPBE. That rate is an upper bound, and the pressure can be several powers of ten off, so any etching, onset or end of growth there is unsure. Near or below the simulated amounts of O*, DFT's layers rebuild the face or react, so their saturation is unsure, and a real face may go on reacting.", "rev-vdW-DF2": 250.0, "r²SCAN+rVV10": 225.0, "optB88-vdW": 250.0, "RPBE": 0.0}, {"member": "Ni(dmap)2", "note": "With no Hubbard U, rev-vdW-DF2 forms NiO from its elements with a static energy of -1.50 eV, 40% less in size than r²SCAN+rVV10's -2.51, so it may miss an oxide. The precursor's carbon has no sink in the model's main runs, so any that stays shuts the face, and limits the growth by assumption. A lack of deposition by the precursor alone, or a window's upper end, is therefore no sign that it's stable. In the other limit, if its carbon can also become graphite with no barrier, which may be too easy, the precursor alone first goes on depositing at 150 °C in rev-vdW-DF2. NiO leaves as fast as its vapour pressure in the model allows at 550 to 650 °C in RPBE. That rate is an upper bound, and the pressure can be several powers of ten off, so any etching, onset or end of growth there is unsure. Near or below the simulated amounts of O*, DFT's layers rebuild the face or react, so their saturation is unsure, and a real face may go on reacting.", "rev-vdW-DF2": 0.0, "r²SCAN+rVV10": 200.0, "optB88-vdW": 0.0, "RPBE": 0.0}, {"member": "Ni(iPr-dad)2", "note": "The precursor's own deposition leaves 0 K of rev-vdW-DF2's window if its carbon can also become graphite with no barrier. At 325 °C rev-vdW-DF2 favours solid C after Ni(iPr-dad)2, by 0.90 eV an atom; and NiO after O2, by 0.39 eV an atom; and Ni3N (which is unstable to its elements at 300 °C, and so stands for an impure film) after NH3, by 0.08 eV an atom. The model keeps such atoms on top, for another dose to remove, so a real film may be less pure, or that solid. With no Hubbard U, rev-vdW-DF2 forms NiO from its elements with a static energy of -1.50 eV, 40% less in size than r²SCAN+rVV10's -2.51, so it may miss an oxide. The precursor's carbon has no sink in the model's main runs, so any that stays shuts the face, and limits the growth by assumption. A lack of deposition by the precursor alone, or a window's upper end, is therefore no sign that it's stable. In the other limit, if its carbon can also become graphite with no barrier, which may be too easy, the precursor alone first goes on depositing at 200 °C in rev-vdW-DF2. NiO leaves as fast as its vapour pressure in the model allows at 550 to 650 °C in RPBE. That rate is an upper bound, and the pressure can be several powers of ten off, so any etching, onset or end of growth there is unsure. Near or below the simulated amounts of O*, DFT's layers rebuild the face or react, so their saturation is unsure, and a real face may go on reacting.", "rev-vdW-DF2": 175.0, "r²SCAN+rVV10": 175.0, "optB88-vdW": 175.0, "RPBE": 0.0}, {"member": "Ni(tmeda)Cl2", "note": "With shared crowding, 25 K. At 350 °C rev-vdW-DF2 favours solid NiO after O2, by 0.38 eV an atom; and Ni3N (which is unstable to its elements at 300 °C, and so stands for an impure film) after NH3, by 0.05 eV an atom. The model keeps such atoms on top, for another dose to remove, so a real film may be less pure, or that solid. With no Hubbard U, rev-vdW-DF2 forms NiO from its elements with a static energy of -1.50 eV, 40% less in size than r²SCAN+rVV10's -2.51, so it may miss an oxide. The precursor's carbon has no sink in the model's main runs, so any that stays shuts the face, and limits the growth by assumption. A lack of deposition by the precursor alone, or a window's upper end, is therefore no sign that it's stable. In the other limit, if its carbon can also become graphite with no barrier, which may be too easy, the precursor alone first goes on depositing at 500 °C in rev-vdW-DF2. NiO leaves as fast as its vapour pressure in the model allows at 550 to 650 °C in RPBE. That rate is an upper bound, and the pressure can be several powers of ten off, so any etching, onset or end of growth there is unsure. Each functional takes free Ni(tmeda)Cl2 at its own lowest spin, with 0 unpaired electrons in rev-vdW-DF2, but 2 in r²SCAN+rVV10 and 2 in RPBE. On the face they all began from rev-vdW-DF2's spin, so one that favours another may bind it too weakly, by up to several tenths of an eV. Near or below the simulated amounts of N*, DFT's layers rebuild the face or react, so their saturation is unsure, and a real face may go on reacting.", "rev-vdW-DF2": 125.0, "r²SCAN+rVV10": 150.0, "optB88-vdW": 125.0, "RPBE": 0.0}, {"member": "NiCl2", "note": "With shared crowding, 0 K. At 325 °C rev-vdW-DF2 favours solid NiO after NiCl2, by 0.10 eV an atom; and NiO after O2, by 0.39 eV an atom; and Ni3N (which is unstable to its elements at 300 °C, and so stands for an impure film) after NH3, by 0.06 eV an atom. The model keeps such atoms on top, for another dose to remove, so a real film may be less pure, or that solid. For this halide the functionals may err downhill. rev-vdW-DF2's enthalpy of NiCl2(g) → Ni(s) + Cl2(g) at 25 °C is 0.29 eV, 63% under CCSD(T)'s 0.78 (which uses the metal's measured sublimation), and optB88-vdW's is near it. So their growth, above all by the precursor alone, may be false or begin too cold. With no Hubbard U, rev-vdW-DF2 forms NiO from its elements with a static energy of -1.50 eV, 40% less in size than r²SCAN+rVV10's -2.51, so it may miss an oxide. NiO leaves as fast as its vapour pressure in the model allows at 550 to 650 °C in RPBE. That rate is an upper bound, and the pressure can be several powers of ten off, so any etching, onset or end of growth there is unsure. In rev-vdW-DF2 NiCl2's dose is over 10,000 times its vapour pressure at 50 to 275 °C, so it would probably just condense there. The model doesn't let it, so any growth there may be false. Near or below the simulated amounts of N* and O*, DFT's layers rebuild the face or react, so their saturation is unsure, and a real face may go on reacting.", "r²SCAN+rVV10": 200.0, "RPBE": 0.0}, {"member": "NiCp(NO)", "note": "With shared crowding, 50 K. The precursor's own deposition leaves 50 K of rev-vdW-DF2's window if its carbon can also become graphite with no barrier. At 325 °C rev-vdW-DF2 favours solid C after NiCp(NO), by 1.11 eV an atom; and NiO after O2, by 0.39 eV an atom. The model keeps such atoms on top, for another dose to remove, so a real film may be less pure, or that solid. With no Hubbard U, rev-vdW-DF2 forms NiO from its elements with a static energy of -1.50 eV, 40% less in size than r²SCAN+rVV10's -2.51, so it may miss an oxide. The precursor's carbon has no sink in the model's main runs, so any that stays shuts the face, and limits the growth by assumption. A lack of deposition by the precursor alone, or a window's upper end, is therefore no sign that it's stable. In the other limit, if its carbon can also become graphite with no barrier, which may be too easy, the precursor alone first goes on depositing at 300 °C in rev-vdW-DF2. NiO leaves as fast as its vapour pressure in the model allows at 550 to 650 °C in RPBE. That rate is an upper bound, and the pressure can be several powers of ten off, so any etching, onset or end of growth there is unsure. At 200 °C in r²SCAN+rVV10, where no growth is given, Ni starts to deposit within 200 more cycles, though perhaps not as the pure film. A functional was run so long at one temperature at most, so growth may start late at others too. Near or below the simulated amounts of O*, DFT's layers rebuild the face or react, so their saturation is unsure, and a real face may go on reacting.", "rev-vdW-DF2": 175.0, "r²SCAN+rVV10": 150.0, "optB88-vdW": 175.0, "RPBE": 175.0}, {"member": "NiCp2", "note": "With shared crowding, 50 K. At 300 °C rev-vdW-DF2 favours solid C after NiCp2, by 0.99 eV an atom; and NiO after O2, by 0.41 eV an atom; and NiO after NH3, by 0.06 eV an atom. The model keeps such atoms on top, for another dose to remove, so a real film may be less pure, or that solid. With no Hubbard U, rev-vdW-DF2 forms NiO from its elements with a static energy of -1.50 eV, 40% less in size than r²SCAN+rVV10's -2.51, so it may miss an oxide. The precursor's carbon has no sink in the model's main runs, so any that stays shuts the face, and limits the growth by assumption. A lack of deposition by the precursor alone, or a window's upper end, is therefore no sign that it's stable. In the other limit, if its carbon can also become graphite with no barrier, which may be too easy, the precursor alone first goes on depositing at 275 °C in rev-vdW-DF2. NiO leaves as fast as its vapour pressure in the model allows at 550 to 650 °C in RPBE. That rate is an upper bound, and the pressure can be several powers of ten off, so any etching, onset or end of growth there is unsure. At 225 °C in optB88-vdW the cycles don't settle, but swing, and their mean is given. Such swings need the model's uniform layer, and may not be real. Near or below the simulated amounts of O*, DFT's layers rebuild the face or react, so their saturation is unsure, and a real face may go on reacting.", "rev-vdW-DF2": 250.0, "r²SCAN+rVV10": 175.0, "optB88-vdW": 200.0, "RPBE": 0.0}]}]}